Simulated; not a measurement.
{"property": "how strain changes a point defect's energies", "host": "wurtzite AlN", "formula": "AlN", "defect": "Li on a site of Al paired with Y on a site of Al", "symbol": "Li_Al–Y_Al", "method": "Plane-wave PAW DFT, in a supercell of 300 sites with one k-point at Γ, Gaussian smearing of 0.01 eV and no symmetry, at 0 K and without vibrations, dispersion or spin–orbit coupling. Each charge starts from its own lowest site, structure and spin, which a search of many sites, rebonded shapes and random moves had found in r²SCAN and HSE06, without strain and with an older build. HSE06 relaxed the atoms to 0.005 eV/Å without strain, and to 0.01 at each strain of the series. DD-r²SCAN and r²SCAN each moved the atoms again, without strain. Each method has its own lattice and elastic constants, and its cutoff's middle is 510 eV in HSE06, 570 eV in DD-r²SCAN and 570 eV in r²SCAN. DD-r²SCAN is a dielectric-dependent global hybrid on r²SCAN, whose 23.6% of exact exchange is the inverse of r²SCAN's optical permittivity. G₀W₀ gives only the slope of the host's gap, on r²SCAN's orbitals and lattice and among 6×6×2 k-points, and warned that its gap or screening isn't converged. Each relaxed cell was searched for lower electronic states, with an open shell's net spin held. A strained one starts from the unstrained structure and magnetic order, so another form may come lower under strain. Dipoles come from the stress less the perfect supercell's, averaged over the defect's own symmetry. Charged formation energies have Kumagai and Oba's correction, with r²SCAN's static permittivity and its slope in the strain. Their dipoles take the band edge's own slope, in place of the program's estimated offset.", "known_error": "Against measurements, and as a share of their mean size, HSE06 missed the volumes of 12 dopants in Si, Ge, GaAs and diamond by 20% on average, the pressure shifts of 16 levels in Si, Ge, GaAs and InP by 19%, and the traceless dipoles of 6 defects in Si and diamond by 26%, with every clear sign right. Most of those levels' shifts are largely the band's own. No other host was checked, and so no oxide or nitride.", "definitions": "Strain and stress are positive in tension. The conventional cell's a lies along x and its b in the plane of x and y, and tensors are listed as xx, yy, zz, yz, xz and xy. The elastic dipole is minus the formation energy's slope in the strain, with the atoms' chemical potentials fixed. The relaxation volume is that energy's slope in the pressure, where 1 Å³ is 6.24 meV/GPa. It's the crystal's change of volume at a fixed number of sites. An atom's listed neighbours are only its nearest, and may leave out bonds that are over about a tenth longer. A charged defect's values depend on where its electrons go, and have the Fermi level tied to the valence band's top unless they name the conduction band. Where a strain splits either edge, dipoles and slopes take its mean, while the series takes the highest valence state and the lowest conduction one. Under biaxial strain the crystal is a film on the named plane with a free face, and under uniaxial stress a bar along the named direction with free sides, both by linear elasticity. Slopes are for the printed orientation under each equivalent plane or direction. The series takes at each sign the one that lowers the energy most, as if the defect could turn. Each charge is oriented and turned by itself, so the difference of two charges' printed slopes needn't be a level's. The values hold only for the printed form and its copies under the host's symmetry. Any form on an unlike site or along an unlike bond (basal instead of along c, or the reverse) wasn't strained, though it can lie close in energy and have slopes of the other sign.", "notes": ["By the search it can also take the charge +1 and +2, at which it wasn't strained."], "host_crystal": {"space_group": "P6_3mc", "a_b_c_Å": {"HSE06": [3.105, 3.105, 4.968], "DD-r²SCAN": [3.094, 3.094, 4.951], "r²SCAN": [3.107, 3.107, 4.979]}, "volume_per_atom_Å3": {"HSE06": 10.37, "DD-r²SCAN": 10.26, "r²SCAN": 10.41}, "bulk_modulus_GPa": {"HSE06": 212, "DD-r²SCAN": 220, "r²SCAN": 210}, "elastic_constants_in_HSE06_GPa": {"C11": 406, "C12": 140, "C13": 110, "C33": 381, "C44": 123, "C66": 133}, "band_gap_eV": {"HSE06": 5.62, "DD-r²SCAN": 6.79, "r²SCAN": 4.91}, "gap_under_pressure_meV_per_GPa": {"HSE06": 43.7, "DD-r²SCAN": 43.8, "r²SCAN": 42.1, "G₀W₀": 47.5}, "dipole_to_add_per_unit_charge_for_the_conduction_band_in_HSE06_eV": [12.2, 12.2, 4.4, 0.0, 0.0, 0.0]}, "states": [{"charge": -1, "net_spin_μB": 1, "structure_in_HSE06": {"point_group_within_0.04_Å": "m", "in_words": "One Y has 4 N at 2.15 to 2.27 Å, 1 N at 2.69 Å, 2 Al at 2.97 Å and 1 Li at 3.00 Å, and lies 0.29 Å from a site of Al, which in the perfect crystal has 4 neighbours at a mean 1.89 Å. One Li has 3 N at 1.95 to 2.01 Å and 1 N at 2.18 Å, and lies 0.23 Å from a site of Al, which in the perfect crystal has 4 neighbours at a mean 1.89 Å. The host's other largest moves are N by 0.42 Å. The largest moments, in μB, are 0.62 on N.", "nearest_atoms_Å": ["Li 0.00 -0.89 -1.21", "Y 0.00 0.89 1.21", "N 1.67 -1.81 -1.59", "N -1.67 -1.81 -1.59", "N 0.00 1.11 -1.47", "N 1.80 1.99 0.82", "N -1.80 1.99 0.82", "N 0.00 -1.25 0.94", "N 0.00 0.94 3.48", "Al 1.62 1.92 -1.06", "Al -1.62 1.92 -1.06"]}, "Bader_charges_and_volumes_in_HSE06": "Y +2.02 e and 12.6 Å³; Li +0.86 e and 2.8 Å³; the perfect host's Al +2.48 e and 3.7 Å³; the perfect host's N -2.48 e and 17.0 Å³", "elastic_dipole_eV": {"HSE06": [27.9, 29.1, 3.1, -2.1, 0.0, 0.0], "DD-r²SCAN": [29.0, 30.2, 3.7, -2.1, 0.0, 0.0], "r²SCAN": [27.3, 28.6, 3.0, -2.1, 0.0, 0.0]}, "relaxation_volume_Å3": {"HSE06": 14.3, "DD-r²SCAN": 14.4, "r²SCAN": 14.2}, "relaxation_volume_with_the_Fermi_level_at_the_conduction_band_Å3": {"HSE06": 7.3, "DD-r²SCAN": 7.4, "r²SCAN": 7.4}, "slopes_of_the_formation_energy": {"meV_per_%_of_biaxial_strain": {"(0 0 1)": {"HSE06": -552, "DD-r²SCAN": -571, "r²SCAN": -542}}, "meV_per_%_of_strain_under_uniaxial_stress": {"[1 0 0]": {"HSE06": -188, "DD-r²SCAN": -195, "r²SCAN": -185}, "[1 1 0], [0 1 0]": {"HSE06": -200, "DD-r²SCAN": -207, "r²SCAN": -198}}}}, {"charge": -2, "net_spin_μB": 0, "structure_in_HSE06": {"point_group_within_0.1_Å": "m", "in_words": "One Y has 4 N at 2.08 to 2.28 Å, 1 N at 2.72 Å, 1 Li at 2.94 Å and 2 Al at 2.98 Å, and lies 0.26 Å from a site of Al, which in the perfect crystal has 4 neighbours at a mean 1.89 Å. One Li has 4 N at 1.98 to 2.12 Å, and lies on a site of Al, which in the perfect crystal has 4 neighbours at a mean 1.89 Å. The host's other largest moves are N by 0.33 Å, N by 0.33 Å and N by 0.32 Å.", "nearest_atoms_Å": ["Li 0.00 -0.93 -1.14", "Y 0.00 0.93 1.14", "N 1.69 -1.79 -1.73", "N -1.69 -1.80 -1.73", "N 0.00 -1.13 0.89", "N 0.00 1.13 -1.58", "N 1.83 2.02 0.70", "N -1.83 2.02 0.70", "N 0.00 0.98 3.42", "Al 1.62 1.93 -1.16", "Al -1.62 1.93 -1.16"]}, "Bader_charges_and_volumes_in_HSE06": "Y +1.99 e and 12.6 Å³; Li +0.86 e and 2.8 Å³", "elastic_dipole_eV": {"HSE06": [33.9, 32.6, 0.4, -2.2, 0.0, 0.0], "DD-r²SCAN": [35.3, 34.0, 0.7, -2.4, 0.0, 0.0], "r²SCAN": [33.6, 32.3, 0.1, -2.2, 0.0, 0.0]}, "relaxation_volume_Å3": {"HSE06": 15.8, "DD-r²SCAN": 15.9, "r²SCAN": 15.8}, "relaxation_volume_with_the_Fermi_level_at_the_conduction_band_Å3": {"HSE06": 1.8, "DD-r²SCAN": 1.9, "r²SCAN": 2.3}, "slopes_of_the_formation_energy": {"meV_per_%_of_biaxial_strain": {"(0 0 1)": {"HSE06": -663, "DD-r²SCAN": -689, "r²SCAN": -659}}, "meV_per_%_of_strain_under_uniaxial_stress": {"[1 0 0]": {"HSE06": -243, "DD-r²SCAN": -254, "r²SCAN": -244}, "[1 1 0], [0 1 0]": {"HSE06": -231, "DD-r²SCAN": -241, "r²SCAN": -231}}}}], "levels": [{"transition": "(-1/-2)", "above_the_valence_band_eV": {"HSE06": 1.91, "DD-r²SCAN": 2.48, "r²SCAN": 1.49}, "growth_of_its_distance_from_the_valence_band_meV_per_GPa": {"HSE06": 9, "DD-r²SCAN": 9, "r²SCAN": 10}, "growth_of_its_distance_from_the_conduction_band_meV_per_GPa": {"HSE06": 34, "DD-r²SCAN": 35, "r²SCAN": 32}}], "agreement_of_the_methods": "Each of the defect's volumes and slopes has 3 methods. Of the 12 that aren't close to zero, they agree on every sign, and their range is a median 5% of the largest size. They agree on the order of the charges' volumes.", "series_in_HSE06": {"hydrostatic_pressure": {"volume_change_%": [-1.5, 0.0, 1.5], "pressure_GPa": [3.27, 0.0, -3.08], "band_gap_eV": [5.761, 5.623, 5.485], "charge_-1": {"change_in_formation_energy_meV": [282, 0, -285], "mean_distance_from_Y_to_its_4_nearest_N_Å": [2.172, 2.181, 2.19], "mean_distance_from_Li_to_its_4_nearest_N_Å": [2.0, 2.022, 2.045]}, "charge_-2": {"change_in_formation_energy_meV": [309, 0, -314], "mean_distance_from_Y_to_its_4_nearest_N_Å": [2.168, 2.176, 2.184], "mean_distance_from_Li_to_its_4_nearest_N_Å": [2.009, 2.028, 2.047]}, "(-1/-2)_above_the_valence_band_eV": [1.943, 1.915, 1.885]}, "biaxial_strain_on_(0 0 1)": {"strain_%": [-2.0, -1.0, 0.0, 1.0, 2.0], "stress_GPa": [-10.51, -5.05, 0.0, 4.65, 8.92], "volume_change_per_unit_strain": 1.42, "band_gap_eV": [6.014, 5.84, 5.623, 5.405, 5.189], "rise_of_the_valence_top_beyond_its_mean_slope_meV": [28, -2, 0, -4, -15], "charge_-1": {"change_in_formation_energy_meV": [1012, 539, 0, -558, -1122], "mean_distance_from_Y_to_its_4_nearest_N_Å": [2.153, 2.167, 2.181, 2.195, 2.209], "mean_distance_from_Li_to_its_4_nearest_N_Å": [1.968, 1.993, 2.022, 2.052, 2.08]}, "charge_-2": {"change_in_formation_energy_meV": [1232, 659, 0, -664, -1322], "mean_distance_from_Y_to_its_4_nearest_N_Å": [2.15, 2.163, 2.176, 2.189, 2.202], "mean_distance_from_Li_to_its_4_nearest_N_Å": [1.982, 2.004, 2.028, 2.052, 2.078]}, "(-1/-2)_above_the_valence_band_eV": [2.134, 2.034, 1.915, 1.809, 1.715]}, "uniaxial_stress_along_[1 0 0]_unless_another_is_named": {"strain_%": [-1.0, 0.0, 1.0], "stress_GPa": [-3.53, 0.0, 3.35], "volume_change_per_unit_strain": 0.51, "band_gap_eV": [5.698, 5.623, 5.544], "charge_-1": {"direction": ["[1 0 0]", null, "[1 1 0]"], "change_in_formation_energy_meV": [181, 0, -205], "mean_distance_from_Y_to_its_4_nearest_N_Å": [2.176, 2.181, 2.186], "mean_distance_from_Li_to_its_4_nearest_N_Å": [2.008, 2.022, 2.03]}, "charge_-2": {"direction": ["[1 1 0]", null, "[1 0 0]"], "change_in_formation_energy_meV": [224, 0, -249], "mean_distance_from_Y_to_its_4_nearest_N_Å": [2.171, 2.176, 2.181], "mean_distance_from_Li_to_its_4_nearest_N_Å": [2.02, 2.028, 2.038]}, "(-1/-2)_above_the_valence_band_eV": [1.959, 1.915, 1.871]}}, "run_times": ["HSE06 relaxation and search for lower states of the perfect supercell, in the DFT code (300 atoms): 30 s on one H100.", "HSE06 relaxation and search for lower states, in the DFT code, 2 runs (300 atoms): 32 to 41 s each on one H100.", "HSE06 relaxations and searches for lower states under strain of the perfect supercell, in the DFT code, 4 runs (300 atoms): 50 to 97 s each on one H200.", "HSE06 relaxations and searches for lower states under strain, in the DFT code, 2 runs (300 atoms): 231 to 251 s each on one H100.", "DD-r²SCAN relaxation and search for lower states of the perfect supercell, in the DFT code (300 atoms): 43 s on one H200.", "DD-r²SCAN relaxation and search for lower states, in the DFT code, 2 runs (300 atoms): 44 to 63 s each on one H100.", "r²SCAN relaxation and search for lower states of the perfect supercell, in the DFT code (300 atoms): 66 s on 16 vCPUs (AMD EPYC).", "r²SCAN relaxation and search for lower states, in the DFT code, 2 runs (300 atoms): 170 to 249 s each on 16 vCPUs (AMD EPYC 9755)."]}